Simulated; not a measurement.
{"formula": "La4RuCu3", "space_group": "P4/mmm", "property": "Bader charges", "method": {"name": "r²SCAN, with Bader's analysis of the density", "program": "our DFT code", "known_error": "In our tests on over 100 crystals, our DFT code's and VASP's mean charges of an element differed by 0.01 e in the median, and by about 0.3 e at most, in perchlorates, where our DFT code's match a calculation with all the electrons."}, "notes": ["Sites are numbered by element in the order of the structure's list, and are given only where an element's atoms differ by 0.05 e or more.", "A Bader charge is not an oxidation state: in a salt it's usually smaller, and in an alloy it also counts how the atoms share the space.", "Our own script averages the atoms' charges, and gives any maximum of the density on a bond between two like atoms of a non-metal or metalloid to those atoms.", "Electrons between the atoms, as in an electride, count as an atom's unless the density has a maximum there."], "values": {"mean_charges_e": {"La": 1.21, "Ru": -1.46, "Cu": -1.12}, "charges_of_unlike_sites_e": {"Cu1": -1.18, "Cu2": -1.1}, "mean_basin_volumes_Å3": {"La": 23.2, "Ru": 26.1, "Cu": 23.9}}, "structure": {"cell": {"a": 3.59, "c": 14.79}, "sites": [["La", "2g", 0, 0, 0.1179], ["La", "2g", 0, 0, 0.3727], ["Ru", "1c", 0.5, 0.5, 0], ["Cu", "1d", 0.5, 0.5, 0.5], ["Cu", "2h", 0.5, 0.5, 0.2524]], "relaxed_in": "r²SCAN", "starting_structure": "a guess, made by putting other elements into a known structure and scaling its cell"}, "ground_state": {"method": "r²SCAN", "program": "our DFT code", "energy_above_hull_meV_per_atom": 113, "magnetic_order": "none"}, "run_times": {"this_property": ["Our DFT code, r²SCAN single point with Bader charges (8 atoms, 484 k-points): 29 s on 4 vCPUs (Intel Xeon)."]}}